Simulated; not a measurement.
{"series": "Adsorption of single atoms on bare α-Al₂O₃(1-102)", "what_changes": "the element", "about": "These values are gathered from the members' own records, and the series may have further members that aren't given here. A pair of members is compared in the methods that have both. The methods disagree on it if two put it in opposite orders, each by more than any stated margin, and it's otherwise too close to tell if one is within that margin. Signs are counted likewise. A percentage is null where the mean size is within the margin. Agreement between methods doesn't show that they're right.", "quantities": [{"quantity": "adsorption energy, in eV", "methods_and_checks": ["Plane-wave PAW DFT, with one adsorbate in a periodic slab's cell. A learned potential proposed the poses, r²SCAN+rVV10 relaxed the best, and the other functionals took its lowest structure, which they relaxed again on metals and left as it was elsewhere, so another form may be lower in them. Each value is for the lowest structure found in which the adsorbate stays whole, counted from the clean slab and the free adsorbate, and is negative for binding. A member that reacted in every start, or in effect in its lowest structure, is missing. Reactions weren't searched for and no barrier was calculated, so a member with no remark on a lower product may be only metastable too. Members can also differ in their cell, as each one's coverage shows, and unlike surfaces in their slab's thickness and in how fully they're ended."], "members": [{"member": "H", "note": "0.8 per nm²; H bonded to the surface's O at 0.99 Å; its class is unchecked against measurements", "r²SCAN+rVV10": -0.79, "rev-vdW-DF2": -0.93, "RPBE-D3": -0.81, "HSE06-D3": -0.69, "ωB97M-V": -0.53}, {"member": "N", "note": "0.8 per nm²; N bonded to the surface's Al at 1.91 Å; its class is unchecked against measurements", "r²SCAN+rVV10": -0.84, "rev-vdW-DF2": -1.13, "RPBE-D3": -1.02, "HSE06-D3": -0.9, "ωB97M-V": -0.78}, {"member": "O", "note": "0.8 per nm²; O bonded to the surface's Al at 1.77 Å; its class is unchecked against measurements", "r²SCAN+rVV10": -1.79, "rev-vdW-DF2": -2.13, "RPBE-D3": -1.8, "HSE06-D3": -1.62, "ωB97M-V": -1.69}, {"member": "F", "note": "0.8 per nm²; F bonded to the surface's Al at 1.67 Å; its class is unchecked against measurements; its own record has a doubt", "r²SCAN+rVV10": -2.92, "rev-vdW-DF2": -3.24, "RPBE-D3": -2.99, "HSE06-D3": -2.33}, {"member": "Cl", "note": "0.8 per nm²; Cl bonded to the surface's Al at 2.35 Å; its class is unchecked against measurements", "r²SCAN+rVV10": -1.53, "rev-vdW-DF2": -1.58, "RPBE-D3": -1.47, "HSE06-D3": -1.3, "ωB97M-V": -1.05}], "agreement": {"margin": 0.05, "all methods": {"on_each_member's_sign": {"agree": 5, "disagree": 0}, "on_each_pair's_order": {"agree": 9, "disagree": 0, "too_close_to_tell": 1}}, "rev-vdW-DF2 against r²SCAN+rVV10": {"on_each_member's_sign": {"agree": 5, "disagree": 0}, "on_each_pair's_order": {"agree": 9, "disagree": 0, "too_close_to_tell": 1}, "mean_difference": -0.228, "mean_absolute_difference_as_percent_of_the_mean_size": 14.5, "mean_absolute_difference_in_changes_between_members_as_percent_of_their_mean_size": 14.6}, "RPBE-D3 against r²SCAN+rVV10": {"on_each_member's_sign": {"agree": 5, "disagree": 0}, "on_each_pair's_order": {"agree": 9, "disagree": 0, "too_close_to_tell": 1}, "mean_difference": -0.044, "mean_absolute_difference_as_percent_of_the_mean_size": 4.3, "mean_absolute_difference_in_changes_between_members_as_percent_of_their_mean_size": 10.4}, "HSE06-D3 against r²SCAN+rVV10": {"on_each_member's_sign": {"agree": 5, "disagree": 0}, "on_each_pair's_order": {"agree": 9, "disagree": 0, "too_close_to_tell": 1}, "mean_difference": 0.206, "mean_absolute_difference_as_percent_of_the_mean_size": 14.6, "mean_absolute_difference_in_changes_between_members_as_percent_of_their_mean_size": 27.4}, "ωB97M-V against r²SCAN+rVV10": {"on_each_member's_sign": {"agree": 4, "disagree": 0}, "on_each_pair's_order": {"agree": 5, "disagree": 0, "too_close_to_tell": 1}, "mean_difference": 0.225, "mean_absolute_difference_as_percent_of_the_mean_size": 18.2, "mean_absolute_difference_in_changes_between_members_as_percent_of_their_mean_size": 38.5}}}]}